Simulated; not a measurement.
{"series": "Clusters of 4 W atoms", "what_changes": "the substrate", "about": "These values are gathered from the members' own records, and the series may have further members that aren't given here. A pair of members is compared in the methods that have both. The methods disagree on it if two put it in opposite orders, each by more than any stated margin, and it's otherwise too close to tell if one is within that margin. Signs are counted likewise. A percentage is null where the mean size is within the margin. Agreement between methods doesn't show that they're right.", "quantities": [{"quantity": "heaped less flat, for the whole cluster (positive if flat is lower), in eV"}, {"quantity": "binding per atom, against lone adatoms, in eV", "methods_and_checks": ["Slab DFT in our DFT code, on the lowest flat and heaped clusters that a search with learned potentials and DFT found. Each semilocal method relaxed those, and any hybrid's or VASP's values are single points. A positive binding is a gain. One that breaks or much stretches a bond of the slab counts as reacted, and is used only where no other was found, or where most clusters react. A cluster is heaped if an atom sits on top of others, or stands over 1.2 Å above one and clearly further from the slab, so an upright one counts. Any other is called flat, and can be tilted, puckered or even three-dimensional. Either may be a saddle. This method missed our own marks against measurements. In r²SCAN+rVV10, dimers' binding on metals had a median error of 47% (0.09 eV; always guessing the measured median gives 34%), too strong in 6 of 14, with the right sign in 10 of 11 changes over 0.1 eV. Lone atoms' binding, nearly all on metals, had a median error of 26% (0.53 eV; always guessing the measured median gives 15%), too strong in 21 of 26, with the right sign in 48 of 62 changes over 0.1 eV. Whether the flat cluster of six is the lower gave the observed wetting in 50 of 59 pairs, and wrongly said 'wets' in 9 and 'does not wet' in 0, while guessing that metals alone are wetted gets 50. No nitride, silica or passivated face was among these. The search can miss a form's lowest cluster, and the slab, its mesh or a sheet's cell can be too small. A search of twice the effort from another seed, on 25 random pairs whose surface mostly stays intact, ended over 0.1 eV lower for 8 of 129 structures and as much higher for 1 (by at most 1.2 eV, or 11% of that one's binding against free atoms). It found 6 forms that the first hadn't, and missed 3. With a denser mesh (and a metal one layer thicker) or a wider sheet, the binding per atom of 12 clusters of four against free atoms moved by at most 0.09 eV (2%). Heaped less flat moved by at most 0.11 eV (10% of its mean size), but for one case whose new search missed the lowest heap, by 2.0 eV."], "members": [{"member": "Ag(111)", "note": "Its own record lists doubts.", "r²SCAN+rVV10": 2.64, "RPBE": 2.76, "PBEsol": 3.19}, {"member": "Al(111)", "note": "A reacted structure lies 4.4 eV lower in r²SCAN+rVV10. Its own record lists doubts.", "r²SCAN+rVV10": 1.98, "RPBE": 1.76, "PBEsol": 1.94}, {"member": "Cu(100)", "r²SCAN+rVV10": 2.36, "RPBE": 2.39, "PBEsol": 2.62}, {"member": "Cu(111)", "note": "A reacted structure lies 0.8 eV lower in r²SCAN+rVV10. Its own record lists doubts.", "r²SCAN+rVV10": 2.45, "RPBE": 2.49, "PBEsol": 2.9}, {"member": "Ir(111)", "r²SCAN+rVV10": 0.24, "RPBE": 0.19, "PBEsol": 0.31}, {"member": "Mo(110)", "r²SCAN+rVV10": 0.59, "RPBE": 0.5, "PBEsol": 0.62}, {"member": "Pt(111)", "note": "Its own record lists doubts.", "r²SCAN+rVV10": 0.41, "RPBE": 0.31, "PBEsol": 0.52}, {"member": "Rh(111)", "note": "Its own record lists doubts.", "PBEsol": 0.36, "r²SCAN+rVV10": 0.35, "RPBE": 0.28}, {"member": "Ru(0001)", "r²SCAN+rVV10": 0.0, "RPBE": -0.02, "PBEsol": 0.06}, {"member": "Ta(110)", "r²SCAN+rVV10": 0.64, "RPBE": 0.55, "PBEsol": 0.69}, {"member": "Ti(0001)", "note": "Its own record lists doubts.", "PBEsol": 0.9, "r²SCAN+rVV10": 1.1, "RPBE": 0.9}, {"member": "TiN(111), with a full layer of F in the places of the next N", "note": "A reacted structure lies 7.3 eV lower in r²SCAN+rVV10. Its own record lists doubts.", "r²SCAN+rVV10": 3.48, "RPBE": 3.59, "PBEsol": 4.45}, {"member": "TiN(111), with a full layer of NH in the places of the next N", "note": "A reacted structure lies 5.2 eV lower in r²SCAN+rVV10. Its own record lists doubts.", "r²SCAN+rVV10": 1.17, "RPBE": 1.12, "PBEsol": 1.0}, {"member": "TiN(111), with a full layer of O in the places of the next N", "note": "Its own record lists doubts.", "r²SCAN+rVV10": 1.06, "RPBE": 1.0, "PBEsol": 0.72}, {"member": "TiN(111), with a full layer of O in the places of the next N, and H on one O in three", "note": "A reacted structure lies 3.2 eV lower in r²SCAN+rVV10. Its own record lists doubts.", "r²SCAN+rVV10": 1.87, "PBEsol": 1.57}, {"member": "W(110)", "r²SCAN+rVV10": 0.43, "RPBE": 0.36, "PBEsol": 0.5}, {"member": "a free monolayer of MoS₂, with one top S in 16 missing", "note": "The lone adatom sits in the cell's one vacancy, so a binding against lone adatoms or smaller clusters sets one cluster on one vacancy against parts that each have their own. It's far weaker than the binding of an atom that arrives over the perfect sheet, and a negative value doesn't mean that the atoms repel. Its flat form's atoms differ in height by 1.6 Å, so that form isn't a level layer. A reacted structure lies 1.8 eV lower in r²SCAN+rVV10. Its own record lists doubts.", "r²SCAN+rVV10": 0.58, "PBEsol": 0.74, "rev-vdW-DF2": 0.74, "HSE06+D3(BJ)": 0.27}, {"member": "bare AlN(10-10)", "note": "Its own record lists doubts.", "r²SCAN+rVV10": 2.04, "PBEsol": 2.17, "rev-vdW-DF2": 2.16, "HSE06+D3(BJ)": 1.91}, {"member": "bare C54-TiSi₂(001)", "note": "A reacted structure lies 3.6 eV lower in r²SCAN+rVV10. Its own record lists doubts.", "r²SCAN+rVV10": 1.38, "RPBE": 1.28, "PBEsol": 1.37}, {"member": "bare CoSi₂(111), ending in a Si–Co–Si trilayer", "note": "Its flat form's atoms differ in height by 1.0 Å, so that form isn't a level layer. Its own record lists doubts.", "r²SCAN+rVV10": -0.73, "RPBE": -0.5}, {"member": "bare GaN(10-10)", "note": "Its flat form's atoms differ in height by 1.0 Å, so that form isn't a level layer. A reacted structure lies 1.8 eV lower in r²SCAN+rVV10. Its own record lists doubts.", "r²SCAN+rVV10": 1.3, "PBEsol": 1.32, "rev-vdW-DF2": 1.09, "HSE06+D3(BJ)": 1.35}, {"member": "bare IrO₂(110)", "note": "A reacted structure lies 5.9 eV lower in r²SCAN+rVV10. Its own record lists doubts.", "r²SCAN+rVV10": 0.29}, {"member": "bare MgO(100)", "note": "Its flat form's atoms differ in height by 0.9 Å, so that form isn't a level layer. Its own record lists doubts.", "r²SCAN+rVV10": 2.97, "PBEsol": 3.58, "rev-vdW-DF2": 3.29, "HSE06+D3(BJ)": 2.63}, {"member": "bare NiAl(110)", "r²SCAN+rVV10": 1.77, "RPBE": 1.81}, {"member": "bare RuAl(110)", "note": "Its own record lists doubts.", "PBEsol": 0.26, "r²SCAN+rVV10": 0.29, "RPBE": 0.34}, {"member": "bare Si(100), with buckled dimers (p(2×2))", "note": "Its flat form's atoms differ in height by 1.8 Å, so that form isn't a level layer. A reacted structure lies 0.4 eV lower in r²SCAN+rVV10. Its own record lists doubts.", "r²SCAN+rVV10": 0.54, "PBEsol": 0.46, "HSE06+D3(BJ)": 0.76}, {"member": "bare TaC(100)", "r²SCAN+rVV10": 2.06, "RPBE": 1.96, "PBEsol": 2.16}, {"member": "bare TiC(100)", "note": "Its own record lists doubts.", "r²SCAN+rVV10": 1.21, "RPBE": 1.16, "PBEsol": 1.25}, {"member": "bare TiN(100)", "note": "Its own record lists doubts.", "r²SCAN+rVV10": 2.42, "RPBE": 2.34, "PBEsol": 2.56}, {"member": "bare TiN(111), ending in Ti", "note": "Its own record lists doubts.", "PBEsol": 1.31, "r²SCAN+rVV10": 1.29, "RPBE": 1.2}, {"member": "bare WC(0001), ending in W", "note": "Its own record lists doubts.", "r²SCAN+rVV10": 0.71, "RPBE": 0.65, "PBEsol": 0.74}, {"member": "bare ZrN(100)", "note": "Its own record lists doubts.", "r²SCAN+rVV10": 1.83, "RPBE": 1.77, "PBEsol": 1.96}, {"member": "bare cubic TaN(100), distorted", "note": "A reacted structure lies 0.7 eV lower in PBEsol. Its own record lists doubts.", "PBEsol": 1.84, "r²SCAN+rVV10": 1.79, "RPBE": 1.69}, {"member": "bare hexagonal La₂O₃(0001)", "note": "Its own record lists doubts.", "r²SCAN+rVV10": 2.74, "rev-vdW-DF2": 2.6, "HSE06+D3(BJ)": 2.66}, {"member": "bare monoclinic HfO₂(-111)", "note": "Its own record lists doubts.", "r²SCAN+rVV10": 2.84, "PBEsol": 3.1, "rev-vdW-DF2": 3.03, "HSE06+D3(BJ)": 2.79}, {"member": "bare monoclinic WO₃(001)", "note": "A reacted structure lies 0.6 eV lower in r²SCAN+rVV10. Its own record lists doubts.", "r²SCAN+rVV10": -0.5, "PBEsol": -0.51, "rev-vdW-DF2": -0.26, "HSE06+D3(BJ)": -0.28}, {"member": "bare monoclinic ZrO₂(-111)", "note": "Its own record lists doubts.", "r²SCAN+rVV10": 2.69, "PBEsol": 2.57, "rev-vdW-DF2": 2.62, "HSE06+D3(BJ)": 2.61}, {"member": "bare rutile TiO₂(110)", "note": "Its own record lists doubts.", "r²SCAN+rVV10": 1.61, "PBEsol": 1.79, "rev-vdW-DF2": 1.58, "HSE06+D3(BJ)": 2.0}, {"member": "bare tetragonal W₂N(001), of the β-Mo₂N type", "note": "A reacted structure lies 3.6 eV lower in PBEsol. Its own record lists doubts.", "PBEsol": 0.79, "r²SCAN+rVV10": 0.83, "RPBE": 0.74}, {"member": "bare wurtzite ZnO(10-10)", "note": "A reacted structure lies 1.9 eV lower in r²SCAN+rVV10. Its own record lists doubts.", "r²SCAN+rVV10": 2.44, "PBEsol": 3.23, "rev-vdW-DF2": 2.9, "HSE06+D3(BJ)": 2.18}, {"member": "bare α-Al₂O₃(0001)", "note": "Its flat form's atoms differ in height by 1.6 Å, so that form isn't a level layer. Its own record lists doubts.", "r²SCAN+rVV10": 2.74, "rev-vdW-DF2": 3.12, "HSE06+D3(BJ)": 2.62}, {"member": "bare α-MoO₃(010)", "note": "Its flat form's atoms differ in height by 1.1 Å, so that form isn't a level layer. Its heaped form reaches 1.3 Å deeper than the flat one, into the surface or a hollow of it, and so isn't a mound on top. A reacted structure lies 1.3 eV lower in r²SCAN+rVV10. Its own record lists doubts.", "r²SCAN+rVV10": -0.27, "HSE06+D3(BJ)": -0.43}, {"member": "bare β-Mo₂N(001)", "note": "A reacted structure lies 0.6 eV lower in PBEsol. Its own record lists doubts.", "PBEsol": 0.85, "r²SCAN+rVV10": 0.96, "RPBE": 0.97}, {"member": "bare β-Si₃N₄(0001)", "note": "Its flat form's atoms differ in height by 1.1 Å, so that form isn't a level layer. Its own record lists doubts.", "r²SCAN+rVV10": -0.08, "PBEsol": 0.05, "rev-vdW-DF2": 0.12, "HSE06+D3(BJ)": -0.26}, {"member": "bare θ-TaN(0001), ending in Ta", "note": "Its own record lists doubts.", "PBEsol": 0.81, "r²SCAN+rVV10": 0.69, "RPBE": 0.65}, {"member": "fluorinated α-Al₂O₃(0001), with 15.3 bridging F per nm²", "note": "Its flat form's atoms differ in height by 1.2 Å, so that form isn't a level layer.", "PBEsol": 4.34, "rev-vdW-DF2": 4.07, "HSE06+D3(BJ)": 2.94}, {"member": "graphene", "note": "In PBEsol its lone adatom is another, from a wider search.", "r²SCAN+rVV10": 3.42, "PBEsol": 3.97, "rev-vdW-DF2": 4.0}, {"member": "hydroxylated monoclinic HfO₂(-111), with 2.3 terminal OH and 2.3 bridging OH per nm²", "note": "A reacted structure lies 1.7 eV lower in r²SCAN+rVV10. Its own record lists doubts.", "r²SCAN+rVV10": 2.48, "PBEsol": 2.79, "rev-vdW-DF2": 2.74, "HSE06+D3(BJ)": 2.37}, {"member": "hydroxylated α-Al₂O₃(0001), with 15.3 bridging OH per nm²", "note": "Its flat form's atoms differ in height by 0.8 Å, so that form isn't a level layer. A reacted structure lies 2.2 eV lower in r²SCAN+rVV10. Its own record lists doubts.", "r²SCAN+rVV10": 3.2, "PBEsol": 3.86, "rev-vdW-DF2": 3.5, "HSE06+D3(BJ)": 2.85}, {"member": "monolayer 1T-HfS₂", "note": "Its flat form's atoms differ in height by 1.7 Å, so that form isn't a level layer. A reacted structure lies 3.3 eV lower in r²SCAN+rVV10. Its own record lists doubts.", "r²SCAN+rVV10": 0.57, "PBEsol": 0.49, "rev-vdW-DF2": 0.55, "HSE06+D3(BJ)": 0.44}, {"member": "monolayer 1T-PtSe₂", "note": "The lone adatom has reacted with the surface and this cluster hasn't, so its bindings against lone adatoms include the cost of undoing that, and don't say how atoms bind when they meet on the intact surface. Its flat form's atoms differ in height by 1.2 Å, so that form isn't a level layer. A reacted structure lies 8.0 eV lower in r²SCAN+rVV10. Its own record lists doubts.", "r²SCAN+rVV10": -1.88, "PBEsol": -1.53, "rev-vdW-DF2": -1.68, "HSE06+D3(BJ)": -1.84}, {"member": "monolayer MoSe₂", "note": "A reacted structure lies 1.1 eV lower in r²SCAN+rVV10. Its own record lists doubts.", "r²SCAN+rVV10": 2.77, "HSE06+D3(BJ)": 2.54}, {"member": "monolayer MoS₂", "note": "Its flat form's atoms differ in height by 0.9 Å, so that form isn't a level layer. A reacted structure lies 4.3 eV lower in r²SCAN+rVV10. Its own record lists doubts.", "r²SCAN+rVV10": 2.69, "HSE06+D3(BJ)": 2.5}, {"member": "monolayer MoTe₂", "note": "In r²SCAN+rVV10 the lone adatom has sunk into the surface, while 4 of the 4 atoms of the cluster that the energies use lie over 1.5 Å higher. So its bindings against lone adatoms include the cost of bringing those up, and don't say how atoms bind when they meet on top of the surface. A reacted structure lies 9.8 eV lower in r²SCAN+rVV10. Its own record lists doubts.", "r²SCAN+rVV10": -0.64, "PBEsol": -0.2, "rev-vdW-DF2": -0.3, "HSE06+D3(BJ)": -1.19}, {"member": "monolayer WSe₂", "note": "Its own record lists doubts.", "r²SCAN+rVV10": 2.98, "HSE06+D3(BJ)": 2.76}, {"member": "monolayer WS₂", "note": "A reacted structure lies 2.8 eV lower in r²SCAN+rVV10. Its own record lists doubts.", "r²SCAN+rVV10": 2.97, "HSE06+D3(BJ)": 2.79}, {"member": "monolayer h-BN", "note": "Its flat form's atoms differ in height by 0.9 Å, so that form isn't a level layer.", "r²SCAN+rVV10": 3.35, "PBEsol": 4.3, "rev-vdW-DF2": 4.06, "HSE06+D3(BJ)": 3.07}, {"member": "α-cristobalite SiO₂(101) with 2.4 OSiMe₃ and 2.4 OH per nm²", "note": "Its flat form's atoms differ in height by 0.9 Å, so that form isn't a level layer. Its heaped form reaches 1.1 Å deeper than the flat one, into the surface or a hollow of it, and so isn't a mound on top. A reacted structure lies 3.5 eV lower in r²SCAN+rVV10. Its own record lists doubts.", "r²SCAN+rVV10": 3.37, "PBEsol": 4.42, "rev-vdW-DF2": 4.06}, {"member": "α-cristobalite SiO₂(101) with 4.9 Cl per nm²", "note": "A reacted structure lies 3.2 eV lower in r²SCAN+rVV10. Its own record lists doubts.", "r²SCAN+rVV10": 3.5, "PBEsol": 4.61, "rev-vdW-DF2": 4.26, "HSE06+D3(BJ)": 3.19}, {"member": "α-cristobalite SiO₂(101) with 4.9 NH₂ per nm²", "note": "Its flat form's atoms differ in height by 0.8 Å, so that form isn't a level layer. A reacted structure lies 0.8 eV lower in r²SCAN+rVV10. Its own record lists doubts.", "r²SCAN+rVV10": 3.26, "PBEsol": 3.86, "rev-vdW-DF2": 3.61}, {"member": "α-cristobalite SiO₂(101) with 4.9 Si–CH₃ per nm²", "note": "Its flat form's atoms differ in height by 1.0 Å, so that form isn't a level layer. A reacted structure lies 1.5 eV lower in r²SCAN+rVV10. Its own record lists doubts.", "r²SCAN+rVV10": 3.33, "PBEsol": 4.38, "rev-vdW-DF2": 4.09, "HSE06+D3(BJ)": 3.02}, {"member": "α-cristobalite SiO₂(101) with 4.9 Si–H per nm²", "note": "A reacted structure lies 3.6 eV lower in r²SCAN+rVV10. Its own record lists doubts.", "r²SCAN+rVV10": 3.22, "PBEsol": 4.08, "rev-vdW-DF2": 3.97, "HSE06+D3(BJ)": 2.92}, {"member": "α-cristobalite SiO₂(101) with 4.9 single silanols per nm²", "note": "A reacted structure lies 2.6 eV lower in r²SCAN+rVV10. In PBEsol and rev-vdW-DF2 a structure is from another search. Its own record lists doubts.", "HSE06+D3(BJ)": 3.3}, {"member": "β-Si₃N₄(10-10) with 4.5 NH₂ and 4.5 NH per nm²", "note": "Its flat form's atoms differ in height by 1.1 Å, so that form isn't a level layer. A reacted structure lies 0.9 eV lower in r²SCAN+rVV10. Its own record lists doubts.", "PBEsol": 4.2, "rev-vdW-DF2": 3.84, "HSE06+D3(BJ)": 3.08}, {"member": "θ-TaN(0001), with a full layer of NH in the places of the next N", "note": "Its flat form's atoms differ in height by 1.6 Å, so that form isn't a level layer. A reacted structure lies 6.6 eV lower in PBEsol. Its own record lists doubts.", "PBEsol": 1.08, "r²SCAN+rVV10": 0.88, "RPBE": 1.03}]}, {"quantity": "energy per atom over the bulk metal, in eV"}]}